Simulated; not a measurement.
{"formula": "Y2AlSn2", "space_group": "Immm", "property": "orbital make-up of the electronic states", "method": {"name": "r²SCAN, with Löwdin's projections of the states", "program": "our DFT code", "known_error": "In our tests on 61 crystals, our DFT code and VASP agreed within 0.05 eV on a centre and 1 point on a share nine times in ten, but another choice of orbitals often changes a share by 10 to 60% of itself, and typically moves a centre by 0.1 eV, or by 0.3 for an early metal's d and 0.7 for a metal's p."}, "notes": ["Our DFT code projects the states on free atoms' orbitals, made orthogonal by Löwdin's method, and our own script averages over energy, so counts and shares are approximate.", "A shell's centre is the mean energy of the middle 80% of its filled states, over all its element's atoms, and its marks are the means around their 10% and 90% points. Its count includes its share of the bonds, so a formally empty shell has one too.", "Energies are from the Fermi level, and states are counted down to −17 eV. A shell may have gaps between its marks, so its centre is a mean and needn't be a level. Weight in a distant band can pull a mark far out, and the centre too.", "Densities of states are of both spins, and are converged to about 5%, except beside narrow peaks and in dips. Those at the Fermi level are averaged over about 0.1 eV, so beside a steep edge they take in its tail.", "The rest of the states lies in shells that aren't named, such as most elements' outer s, or in no orbital, as between the atoms. Most metals' empty p shells aren't projected on, so their neighbours' counts and shares take in part of that weight.", "The d shell of Y is wide enough to take in part of the neighbours' states, so its weight in the filled states and at the Fermi level can be too high.", "These states are calculated without spin–orbit coupling, which would split Sn 5p."], "structure": {"cell": {"a": 4.268, "b": 6.597, "c": 9.023}, "sites": [["Y", "4i", 0, 0, 0.2842], ["Al", "2b", 0, 0.5, 0.5], ["Sn", "4g", 0, 0.2797, 0]], "relaxed_in": "r²SCAN", "starting_structure": "a guess, made by putting other elements into another crystal's structure, and relaxing or resizing it with learned potentials"}, "values": {"filled_shells": {"Y 4d": {"electrons_per_atom": 2.1, "centre_eV": -1.75, "lower_mark_eV": -6.2, "upper_mark_eV": -0.2}, "Al 3p": {"electrons_per_atom": 2.2, "centre_eV": -3.06, "lower_mark_eV": -8.2, "upper_mark_eV": -0.7}, "Sn 5s": {"electrons_per_atom": 1.3, "centre_eV": -7.63, "lower_mark_eV": -9.5, "upper_mark_eV": -3.1}, "Sn 5p": {"electrons_per_atom": 2.9, "centre_eV": -2.64, "lower_mark_eV": -6.0, "upper_mark_eV": -0.8}}, "states_at_the_fermi_level_per_eV_per_atom": 0.49, "mean_states_per_eV_per_atom_in_ranges_from_the_fermi_level": {"−1.5 to 0 eV": 0.66, "−0.3 to 0 eV": 0.61, "0 to 0.3 eV": 0.41, "0 to 1.5 eV": 0.38}, "shares_at_the_fermi_level_percent": {"Y 4d": 64, "Sn 5p": 18, "Al 3p": 8, "Sn 5s": 2, "the rest": 8}, "states_at_the_fermi_level_per_eV_per_atom_of_its_element": {"Y 4d": 0.79, "Al 3p": 0.21, "Sn 5s": 0.02, "Sn 5p": 0.22}}, "ground_state": {"method": "r²SCAN", "program": "our DFT code", "energy_above_hull_meV_per_atom": 63, "magnetic_order": "none"}, "notes_on_the_results": {"notes": ["Within 1.5 eV of the Fermi level the density of states, per eV and atom and averaged over about 0.1 eV, is highest (0.91) at −1.40 eV. It stays above half of that from −2.68 to +0.08 eV, which reaches beyond those 1.5 eV. Within 1.5 eV of the Fermi level it is lowest (0.23) at +0.45 eV."]}, "run_times": {"this_property": ["Our DFT code, r²SCAN single point with density of states (5 atoms, 10×10×10 k-mesh, 18×18×18 k-mesh for the density of states): 17 s on 16 vCPUs (AMD EPYC)."]}}